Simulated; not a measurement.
{"formula": "La3AsO7", "space_group": "Cmcm", "property": "orbital make-up of the electronic states", "method": {"name": "r²SCAN, with Löwdin's projections of the states", "program": "our DFT code", "known_error": "In our tests on 61 crystals, our DFT code and VASP agreed within 0.05 eV on a centre and 1 point on a share nine times in ten, but another choice of orbitals often changes a share by 10 to 60% of itself, and typically moves a centre by 0.1 eV, or by 0.3 for an early metal's d and 0.7 for a metal's p."}, "notes": ["Our DFT code projects the states on free atoms' orbitals, made orthogonal by Löwdin's method, and our own script averages over energy, so counts and shares are approximate.", "A shell's centre is the mean energy of the middle 80% of its filled states, over all its element's atoms, and its marks are the means around their 10% and 90% points. Its count includes its share of the bonds, so a formally empty shell has one too.", "What a shell has below the lowest energy that is counted, as in the 2s bands of N, O and F, is left out, so its count can be short.", "Energies are from the valence-band top, and states are counted down to −12 eV, or −17 for As 4s. A shell may have gaps between its marks, so its centre is a mean and needn't be a level. Weight in a distant band can pull a mark far out, and the centre too.", "The shares of the highest filled and the lowest empty state are means over any states that are degenerate with them. Those within 0.3 eV can differ, since a flatter band nearby can outweigh that state.", "The rest of the states lies in shells that aren't named, such as most elements' outer s, or in no orbital, as between the atoms. Most metals' empty p shells aren't projected on, so their neighbours' counts and shares take in part of that weight.", "The d shell of La is wide enough to take in part of the neighbours' states, so its weight in the filled states can be too high.", "The f shell of La is empty in the free atom, so its count is mixed in from other states, and its weight in the filled states depends much on the projection.", "r²SCAN puts the empty f levels of La too low, so their share of the lowest empty states can be too high.", "The remaining notes are on the crystal's structure and ground state.", "The gap in r²SCAN is typically 20 to 30% too narrow, by our tests."], "values": {"filled_shells": {"La 5d": {"electrons_per_atom": 1.1, "centre_eV": -2.22, "lower_mark_eV": -3.9, "upper_mark_eV": -0.9}, "La 4f": {"electrons_per_atom": 0.2, "centre_eV": -1.28, "lower_mark_eV": -3.0, "upper_mark_eV": -0.4}, "As 4s": {"electrons_per_atom": 0.8, "centre_eV": -8.64, "lower_mark_eV": -11.2, "upper_mark_eV": -7.2}, "As 4p": {"electrons_per_atom": 1.2, "centre_eV": -4.64, "lower_mark_eV": -5.8, "upper_mark_eV": -3.4}, "O 2p": {"electrons_per_atom": 4.8, "centre_eV": -1.78, "lower_mark_eV": -4.2, "upper_mark_eV": -0.4}}, "shares_within_0.3_eV_of_the_valence_band_top_percent": {"O 2p": 93, "La 5d": 2, "La 4f": 2, "the rest": 2}, "shares_within_0.3_eV_of_the_conduction_band_bottom_percent": {"O 2p": 31, "As 4s": 25, "La 5d": 23, "La 4f": 6, "the rest": 15}, "shares_of_the_highest_filled_state_percent": {"O 2p": 95, "La 5d": 2, "La 4f": 1, "the rest": 2}, "shares_of_the_lowest_empty_state_percent": {"O 2p": 31, "As 4s": 24, "La 5d": 22, "La 4f": 5, "the rest": 19}}, "structure": {"cell": {"a": 7.629, "b": 10.886, "c": 7.692}, "sites": [["La", "4a", 0, 0, 0], ["La", "8g", 0.2338, 0.2675, 0.25], ["As", "4b", 0, 0.5, 0], ["O", "4c", 0, 0.1319, 0.25], ["O", "4c", 0, 0.4487, 0.25], ["O", "4c", 0, 0.8715, 0.25], ["O", "16h", 0.1746, 0.384, 0.5265]], "relaxed_in": "r²SCAN", "starting_structure": "a guess, made by putting other elements into a known structure and scaling its cell"}, "ground_state": {"method": "r²SCAN", "program": "our DFT code", "energy_above_hull_meV_per_atom": 127, "magnetic_order": "none"}, "notes_on_the_results": {"notes": ["The remaining notes are on the crystal's structure and ground state.", "The crystal lies 127 meV per atom above another structure of this formula, one built by analogy with a form of La₃PO₇, in space group C2/m."]}, "run_times": {"this_property": ["Our DFT code, r²SCAN single point with density of states (22 atoms, 4×4×4 k-mesh, 648-point k-mesh for the density of states): 34 s on 16 vCPUs (AMD EPYC)."]}}